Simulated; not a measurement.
{"series": "Pairs of O on a site of C with a defect on a site of C in 3C-SiC, at the charge +1", "what_changes": "the partner", "about": "These values are gathered from the members' own records, and the series may have further members that aren't given here. A pair of members is compared in the methods that have both. The methods disagree on it if two put it in opposite orders, each by more than any stated margin, and it's otherwise too close to tell if one is within that margin. Signs are counted likewise. A percentage is null where the mean size is within the margin. Agreement between methods doesn't show that they're right.", "quantities": [{"quantity": "the relaxation volume with the Fermi level tied to the conduction band's edge, in Å³", "methods_and_checks": ["Plane-wave PAW DFT, from supercells' stresses, with each method on its own lattice. Against measurements, and as a share of their mean size, HSE06 missed the volumes of 12 dopants in Si, Ge, GaAs and diamond by 20% on average, the pressure shifts of 16 levels in Si, Ge, GaAs and InP by 19%, and the traceless dipoles of 6 defects in Si and diamond by 26%, with every clear sign right. Most of those levels' shifts are largely the band's own. No other host was checked, and so no oxide or nitride."], "members": [{"member": "B on a site of C", "HSE06": 3.3, "DD-r²SCAN": 3.4, "r²SCAN": 3.5}, {"member": "a vacancy of C", "HSE06": -2.9, "DD-r²SCAN": -2.7, "r²SCAN": -2.6}], "agreement": {"margin": 0.7, "all methods": {"on_each_member's_sign": {"agree": 2, "disagree": 0}, "on_each_pair's_order": {"agree": 1, "disagree": 0}}, "DD-r²SCAN against HSE06": {"on_each_member's_sign": {"agree": 2, "disagree": 0}, "on_each_pair's_order": {"agree": 1, "disagree": 0}, "mean_difference": 0.15, "mean_absolute_difference_as_percent_of_the_mean_size": 4.8, "mean_absolute_difference_in_changes_between_members_as_percent_of_their_mean_size": 1.6}, "r²SCAN against HSE06": {"on_each_member's_sign": {"agree": 2, "disagree": 0}, "on_each_pair's_order": {"agree": 1, "disagree": 0}, "mean_difference": 0.25, "mean_absolute_difference_as_percent_of_the_mean_size": 8.1, "mean_absolute_difference_in_changes_between_members_as_percent_of_their_mean_size": 1.6}}}]}